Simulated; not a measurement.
{"material": "F-43m ZnTe(110) on Ia-3 Dy₂O₃(110)", "family": "junctions of semiconductors and insulators", "design": {"substrate": "Dy2O3", "film": "ZnTe", "fit": 1}, "method": "One abrupt interface between two stoichiometric slabs in vacuum, at 0 K, with the film strained to the substrate. Indices are on the axes of each space group's standard setting. Each crystal was relaxed beforehand in r²SCAN+rVV10 in VASP. The learned potential PET-MAD ranked its faces and endings, and with D3 chose the arrangement, and but for magnetic metals and some other magnets set the film's thinning and inner displacements and each slab's far face, which DFT holds as they are. r²SCAN+rVV10 in our DFT code (PAW, 480 eV, dipole correction) relaxed up to 6 Å on each side of the interface, and the same atoms of each slab alone, for up to three pairs of endings. The values are those of the pair with the highest work of separation less the cost of its two cuts, which is the potential's less what the bare slabs gain in DFT. Band edges are those of the unstrained bulk crystals in HSE06, plus any spin–orbit shift from r²SCAN in VASP, lined up by the atoms' potentials in each slab's middle, and followed to the interface along any field there.", "check_against_measurements": {"summary": "The valence offsets were compared with published measurements on 103 pairs, whatever face was measured, and the conduction offsets on 40, many of them derived from measured gaps. They were 0.91 and 0.93 eV off (root mean square). Half of the valence offsets were within 0.38 eV, but 19 missed by over 1 eV, and the worst by 3.9 eV. Sorted afterwards, those with a face that is said to be made neutral by a partly filled plane, or with a warning of a field, did no better than predicting no change, and those with a gap of over 6 eV were about 1.2 eV off. The work and the dipole are unchecked. About a fifth of the library was added after this comparison: most of its magnets, ordered alloys and semimetals, every crystal of over 24 atoms, and those with Pr, Nd or a noble gas.", "properties": {"valence offset": {"bar": "missed, with a mean error in a change of 0.92 eV, against a bar of 0.35 and 1.76 for predicting no change", "least_change_taken_as_resolved": "0.95 eV"}, "conduction offset": {"bar": "missed, with a mean error in a change of 0.70 eV, against a bar of 0.35 and 1.42 for predicting no change", "least_change_taken_as_resolved": "0.95 eV"}}}, "known_limit": "Where our DFT code holds a lanthanide's 4f shell in the core, it uses pslibrary's PAW files with an added f projector. That projector was set by agreement with VASP, so a repeat in VASP isn't wholly independent. Our DFT code often warns that a k-mesh, which is shifted off Γ, lacks the crystal's symmetry. For 107 bulk crystals with that warning, the HSE06 gaps were within 0.1 eV of VASP's. Its effect on the slabs is untested.", "warnings": ["The 4f electrons of Dy are held in the core, as for a trivalent atom, by pslibrary's PAW files with an added f projector that was set by agreement with VASP.", "Only those faces of Dy₂O₃ that have small cells were tried, so it may have one of lower energy.", "Nothing tests how far the two crystals would react in time, or whether this interface could be grown. Other faces, endings or oxygen contents can give very different values."], "caution": "Some of these results are doubtful; see the notes after them.", "substrate": {"formula": "Dy2O3", "space_group": "Ia-3", "lattice_lengths_A": [10.57, 10.57, 10.57], "face": "(110)", "cells_in_the_ending": 1, "outer_planes_before_relaxing": "DyO₃, Dy₃O₂ at 0.4 Å, O at 0.6 Å, Dy₃O₃ at 2.1 Å", "on_the_relaxed_bare_face": "each element's outermost atom lies at a depth of 0.0 Å for O and 0.2 Å for Dy", "hse06_gap_eV": 5.49, "r2scan_rvv10_gap_without_spin_orbit_coupling_eV": 4.43, "spin_orbit_coupling_included": true, "bare_ionisation_energy_eV": 6.06, "bare_electron_affinity_eV": 0.57}, "film": {"formula": "ZnTe", "space_group": "F-43m", "lattice_lengths_A": [6.085, 6.085, 6.085], "face": "(110)", "cells_in_the_ending": 1, "outer_planes_before_relaxing": "ZnTe, ZnTe at 2.2 Å", "on_the_relaxed_bare_face": "each element's outermost atom lies at a depth of 0.0 Å for Te and 0.7 Å for Zn", "note": "The lattice lengths are the unstrained crystal's, and the bare levels the strained film's.", "hse06_gap_eV": 2.03, "r2scan_rvv10_gap_without_spin_orbit_coupling_eV": 1.83, "spin_orbit_coupling_included": true, "bare_ionisation_energy_eV": 5.37, "bare_electron_affinity_eV": 3.34}, "fit": "6 cells of ZnTe(110) on 2 of Dy₂O₃(110), with [1-1-1] along [001], in 158.0 Å² and 308 atoms; the film is strained by +0.3% and +0.3% in the plane and −0.1% along its normal", "values": {"valence_offset_eV": 2.29, "conduction_offset_eV": -1.17, "work_of_separation_J_per_m2": 0.57, "shortest_distance_across_A": 1.95, "interface_dipole_eV": 1.59, "alignment": "straddling (type I), with the lower conduction edge in ZnTe and the higher valence edge in ZnTe"}, "standard_errors": {"work_of_separation_J_per_m2": 0.02, "valence_offset_eV": 0.38, "conduction_offset_eV": 0.38, "interface_dipole_eV": 0.28, "shortest_distance_across_A": 0.02}, "definitions": {"valence_offset_eV": "The film's valence edge less the substrate's.", "conduction_offset_eV": "The film's conduction edge less the substrate's.", "work_of_separation_J_per_m2": "The energy to part the interface into two relaxed slabs, with the film still strained.", "shortest_distance_across_A": "The shortest distance between an atom of the substrate and one of the film.", "interface_dipole_eV": "How far joining raises the film's levels against the substrate's, from where a common vacuum level puts them.", "standard_errors": "Rough allowances for tied endings, a field in a slab, charge in r²SCAN's bands or a semimetal's gap on the k-mesh. They aren't statistical, and leave out the method's own error."}, "search": ["the learned potential PET-MAD, with D3's dispersion, relaxed 64 placings of 2 pairs of endings, and has a work of separation of 0.62 J/m² for this one", "Dy₂O₃ ends, before relaxing and in one cell of its face, in DyO₃, Dy₃O₂ at 0.4 Å, O at 0.6 Å, Dy₃O₃ at 2.1 Å", "ZnTe ends, before relaxing and in one cell of its face, in ZnTe, ZnTe at 2.2 Å", "the potential has no spin, and was given Y in place of Dy"], "other_endings": ["in the same DFT with Dy₂O₃ ending in Dy₃O₃, DyO₃ at 0.4 Å, DyO₃ at 1.9 Å, Dy₃O₂ at 2.2 Å, which ranks 0.04 J/m² behind: valence offset +1.52 eV, conduction offset −1.94 eV, dipole +1.03 eV and work of separation 0.54 J/m², with a bare ionisation energy of 5.86 eV for Dy₂O₃ and Zn–O nearest across (its joined cell's furthest atom, of O, moved 0.88 Å)", "another pair of endings ties with the first, in this ranking or in the potential's alone, so its values could have come first"], "bonding": "shortest distance across 1.95 Å (Zn–O, the film's atom first); contacts within 1.17 times their covalent radii and 0.7 Å of both atoms' shortest: Zn–O 2.5 per nm² at 1.95–2.03 Å, Te–Dy 5.1 per nm² at 3.04–3.72 Å, Zn–Dy 1.3 per nm² at 3.33–3.67 Å", "structure": {"cell_A": [[6.102, 8.63, 0.0], [-12.205, 8.63, 0.0], [0.0, 0.0, 50.4]], "symbols": "Dy O O O Dy Dy O O O Dy O Dy O O Dy Dy O O Dy O Dy O O O Dy Dy O O O Dy O Dy O O Dy Dy O O Dy O Dy O O O Dy Dy O O O Dy O Dy O O Dy Dy O O Dy O Dy O O O Dy Dy O O O Dy O Dy O O Dy Dy O O Dy O Dy O O O Dy Dy O O O Dy O Dy O O Dy Dy O O Dy O Dy O O O Dy Dy O O O Dy O Dy O O Dy Dy O O Dy O Dy O O O Dy Dy O O O Dy O Dy O O Dy Dy O O Dy O Dy O O O Dy Dy O O O Dy O Dy O O Dy Dy O O Dy O Dy O O O Dy Dy O O O Dy O Dy O O Dy Dy O O Dy O Dy O O O Dy Dy O O O Dy O Dy O O Dy Dy O O Dy O Zn Te Zn Te Zn Te Zn Te Zn Te Zn Te Zn Te Zn Te Zn Te Zn Te Zn Te Zn Te Zn Te Zn Te Zn Te Zn Te Zn Te Zn Te Zn Te Zn Te Zn Te Zn Te Zn Te Zn Te Zn Te Zn Te Zn Te Zn Te Zn Te Zn Te Zn Te Zn Te Zn Te Zn Te Zn Te Zn Te Zn Te Zn Te Zn Te Zn Te Zn Te Zn Te Zn Te Zn Te Zn Te Zn Te Zn Te Zn Te Zn Te Zn Te Zn Te Zn Te Zn Te Zn Te", "substrate_atoms": 200, "positions_from_the_learned_potential_A": [[1.73, 5.12, 6.76], [5.41, 7.99, 6.72], [-7.06, 9.45, 6.71], [-8.28, 13.76, 6.8], [-7.83, 11.55, 6.96], [-1.75, 7.25, 6.97], [-5.72, 11.9, 7.11], [2.04, 3.06, 7.05], [-0.43, 5.51, 6.92], [-4.91, 9.81, 7.13], [-0.76, 8.54, 8.34], [4.39, 6.59, 8.34], [2.03, 6.39, 8.47], [-0.49, 2.27, 8.63], [-1.5, 4.28, 8.59], [-7.66, 8.61, 8.66], [-5.61, 14.95, 8.75], [-8.19, 10.8, 8.98], [-10.52, 10.64, 8.95], [-5.42, 8.72, 8.99], [-1.33, 7.39, 10.36], [-5.62, 11.87, 10.41], [-8.14, 14.23, 10.39], [-0.47, 5.25, 10.49], [1.72, 5.67, 10.59], [-4.4, 9.99, 10.57], [2.05, 3.47, 10.66], [0.83, 7.83, 10.73], [-11.36, 9.42, 10.75], [-7.81, 12.02, 10.81], [3.9, 8.62, 12.12], [-4.77, 13.08, 12.2], [-2.32, 6.71, 12.21], [-8.43, 10.47, 12.35], [4.58, 6.47, 12.44], [1.53, 2.16, 12.44], [-0.73, 2.48, 12.53], [2.32, 6.24, 12.67], [1.72, 8.49, 12.68], [-6.95, 12.95, 12.76], [-4.38, 9.57, 14.07], [2.2, 3.51, 14.14], [-0.85, 5.11, 14.16], [-11.21, 9.49, 14.23], [-1.72, 7.27, 14.31], [-7.82, 11.59, 14.31], [0.47, 7.7, 14.39], [5.11, 7.37, 14.46], [-6.58, 9.72, 14.48], [1.33, 5.53, 14.55], [-6.83, 12.86, 15.86], [1.33, 2.3, 15.94], [-4.05, 10.74, 15.95], [2.58, 6.61, 16.09], [-7.63, 8.63, 16.18], [-1.53, 4.32, 16.18], [-8.68, 10.65, 16.27], [-2.05, 6.52, 16.41], [-7.43, 14.96, 16.42], [0.73, 4.4, 16.5], [-7.43, 11.73, 17.81], [0.47, 7.54, 17.88], [-11.21, 9.89, 17.89], [-6.58, 9.56, 17.97], [-4.38, 9.99, 18.05], [1.72, 5.67, 18.05], [5.11, 7.77, 18.12], [-5.25, 12.15, 18.2], [-8.3, 13.75, 18.21], [-1.72, 7.69, 18.29], [0.82, 4.32, 19.58], [-7.83, 8.77, 19.67], [-8.44, 11.0, 19.66], [-5.35, 14.79, 19.83], [1.52, 2.17, 19.9], [-7.61, 15.11, 19.93], [2.35, 6.82, 20.0], [-3.77, 10.56, 20.15], [-1.34, 4.16, 20.16], [-10.02, 8.62, 20.21], [1.74, 5.29, 21.55], [5.32, 7.75, 21.73], [-6.96, 9.43, 21.61], [-8.13, 13.83, 21.7], [-7.82, 11.62, 21.78], [-1.74, 7.25, 21.86], [-5.59, 12.03, 21.85], [2.08, 3.08, 21.89], [-0.47, 5.38, 21.97], [-4.82, 9.84, 21.98], [-0.7, 8.64, 23.21], [4.32, 6.63, 23.46], [2.09, 6.46, 23.34], [-0.34, 2.44, 23.55], [-1.5, 4.33, 23.57], [-7.67, 8.69, 23.63], [-5.79, 14.6, 24.22], [-8.17, 10.86, 23.76], [-10.38, 10.69, 23.76], [-5.46, 8.86, 24.03], [-1.32, 13.75, 6.76], [-3.74, 7.99, 6.72], [2.09, 9.45, 6.71], [-5.23, 5.13, 6.8], [1.32, 11.55, 6.96], [-4.8, 15.88, 6.97], [-2.67, 3.27, 7.11], [-1.01, 11.7, 7.05], [-3.49, 14.14, 6.92], [4.25, 9.81, 7.13], [-9.91, 8.54, 8.34], [-4.77, 6.59, 8.34], [-7.12, 6.39, 8.47], [-3.54, 10.9, 8.63], [-4.55, 12.91, 8.59], [1.5, 8.61, 8.66], [-2.56, 6.32, 8.75], [0.96, 10.8, 8.98], [-1.37, 10.64, 8.95], [3.73, 8.72, 8.99], [-4.38, 16.02, 10.36], [-2.57, 3.24, 10.41], [-5.09, 5.6, 10.39], [-3.53, 13.88, 10.49], [-7.43, 5.67, 10.59], [-1.35, 1.36, 10.57], [-1.0, 12.1, 10.66], [-8.32, 7.83, 10.73], [-2.2, 9.42, 10.75], [-4.76, 3.39, 10.81], [-5.25, 8.62, 12.12], [-1.72, 4.45, 12.2], [-5.38, 15.34, 12.21], [0.73, 10.47, 12.35], [-4.58, 6.47, 12.44], [-1.53, 10.79, 12.44], [-3.78, 11.11, 12.53], [-6.83, 6.24, 12.67], [-7.43, 8.49, 12.68], [-3.9, 4.32, 12.76], [-1.33, 0.94, 14.07], [-0.85, 12.14, 14.14], [-3.9, 13.74, 14.16], [-2.05, 9.49, 14.23], [-4.77, 15.9, 14.31], [1.33, 11.59, 14.31], [-8.68, 7.7, 14.39], [-4.05, 7.37, 14.46], [2.58, 9.72, 14.48], [-1.72, 14.16, 14.55], [-3.78, 4.23, 15.86], [-1.72, 10.93, 15.94], [-1.0, 2.11, 15.95], [-6.58, 6.61, 16.09], [1.53, 8.63, 16.18], [-4.58, 12.95, 16.18], [0.47, 10.65, 16.27], [-5.11, 15.15, 16.41], [-4.38, 6.33, 16.42], [-2.32, 13.03, 16.5], [-4.38, 3.1, 17.81], [-8.68, 7.54, 17.88], [-2.05, 9.89, 17.89], [2.58, 9.56, 17.97], [-1.33, 1.36, 18.05], [-7.43, 5.67, 18.05], [-4.05, 7.77, 18.12], [-2.2, 3.52, 18.2], [-5.25, 5.12, 18.21], [-10.88, 7.69, 18.29], [-2.18, 12.94, 19.64], [1.33, 8.78, 19.7], [0.74, 11.07, 19.75], [-2.33, 6.14, 19.85], [-1.51, 10.78, 19.94], [-4.58, 6.44, 19.91], [-6.83, 6.78, 20.0], [-0.73, 1.9, 20.16], [-4.36, 12.82, 20.11], [-0.87, 8.63, 20.22], [-7.4, 5.3, 21.61], [-3.98, 7.83, 21.65], [2.15, 9.49, 21.69], [-5.12, 5.16, 21.72], [1.32, 11.59, 21.9], [-4.73, 15.97, 21.8], [-2.57, 3.36, 21.96], [-1.0, 11.65, 22.06], [-3.55, 14.04, 22.01], [-1.63, 1.21, 22.18], [-9.91, 8.7, 23.16], [-4.79, 6.72, 23.38], [-7.03, 6.6, 23.31], [-3.57, 10.85, 23.55], [-4.55, 12.92, 23.52], [1.56, 8.53, 23.59], [-2.73, 6.1, 23.51], [0.85, 10.76, 24.22], [-1.35, 10.52, 23.87], [3.75, 8.64, 23.79], [1.61, 6.16, 42.96], [-3.27, 4.0, 43.69], [-1.92, 4.0, 41.43], [-0.39, 6.16, 41.33], [-4.94, 6.16, 39.19], [-3.42, 4.0, 39.23], [-1.9, 4.01, 37.07], [-0.38, 6.17, 37.07], [1.15, 6.17, 34.92], [-3.43, 4.01, 34.92], [-1.9, 4.01, 32.77], [-0.38, 6.17, 32.77], [1.23, 6.13, 30.71], [-3.51, 4.01, 30.69], [-1.94, 3.98, 28.63], [-0.55, 6.19, 28.78], [1.32, 6.14, 27.11], [-3.18, 4.04, 26.33], [-4.49, 10.47, 42.96], [-9.38, 8.31, 43.69], [-8.02, 8.31, 41.43], [-6.49, 10.47, 41.33], [1.16, 1.85, 39.19], [-9.52, 8.32, 39.23], [-8.01, 8.33, 37.07], [-6.48, 10.48, 37.07], [-4.95, 10.48, 34.92], [-9.54, 8.32, 34.92], [-8.01, 8.33, 32.77], [-6.48, 10.48, 32.77], [-5.07, 10.53, 30.51], [-9.53, 8.3, 30.63], [-7.97, 8.46, 28.5], [-6.35, 10.46, 28.2], [-4.39, 9.97, 25.21], [-9.5, 8.31, 26.34], [-10.59, 10.47, 42.96], [2.83, 8.31, 43.69], [4.18, 8.31, 41.43], [-0.39, 1.84, 41.33], [1.16, 10.48, 39.19], [2.68, 8.32, 39.23], [4.2, 8.33, 37.07], [-0.38, 1.85, 37.07], [1.15, 1.85, 34.92], [2.67, 8.32, 34.92], [4.2, 8.33, 32.77], [-0.38, 1.85, 32.77], [1.21, 1.85, 30.7], [2.66, 8.33, 30.67], [4.24, 8.24, 28.56], [-0.43, 1.83, 28.62], [-10.63, 10.51, 27.05], [2.53, 8.3, 26.6], [-4.49, 6.16, 42.96], [-3.27, 12.63, 43.69], [-1.92, 12.63, 41.43], [-6.49, 6.16, 41.33], [-4.94, 14.79, 39.19], [-3.42, 12.63, 39.23], [-1.9, 12.64, 37.07], [-6.48, 6.17, 37.07], [-4.95, 6.17, 34.92], [-3.43, 12.64, 34.92], [-1.9, 12.64, 32.77], [-6.48, 6.17, 32.77], [-4.97, 6.22, 30.63], [-3.44, 12.64, 30.62], [-1.92, 12.66, 28.48], [-6.49, 6.22, 28.46], [-4.41, 6.22, 26.95], [-3.37, 12.56, 26.29], [-4.49, 14.79, 42.96], [-9.38, 12.63, 43.69], [-8.02, 12.63, 41.43], [-6.49, 14.79, 41.33], [1.16, 6.16, 39.19], [2.68, 4.0, 39.23], [-8.01, 12.64, 37.07], [-6.48, 14.8, 37.07], [-4.95, 14.8, 34.92], [2.67, 4.01, 34.92], [-8.01, 12.64, 32.77], [-6.48, 14.8, 32.77], [-4.99, 14.78, 30.56], [2.74, 3.99, 30.57], [-7.91, 12.53, 28.37], [-6.45, 14.76, 28.32], [-5.04, 14.83, 26.01], [2.6, 4.11, 26.21], [1.61, 10.47, 42.96], [-3.27, 8.31, 43.69], [-1.92, 8.31, 41.43], [-0.39, 10.47, 41.33], [-4.94, 10.48, 39.19], [-3.42, 8.32, 39.23], [-1.9, 8.33, 37.07], [-0.38, 10.48, 37.07], [1.15, 10.48, 34.92], [-3.43, 8.32, 34.92], [-1.9, 8.33, 32.77], [-0.38, 10.48, 32.77], [1.1, 10.47, 30.58], [-3.48, 8.4, 30.65], [-1.89, 8.51, 28.59], [-0.31, 10.59, 28.33], [1.3, 10.65, 26.12], [-2.87, 8.15, 26.22]], "relaxed_positions_A": [[1.73, 5.12, 6.76], [5.41, 7.99, 6.72], [-7.06, 9.45, 6.71], [-8.28, 13.76, 6.8], [-7.83, 11.55, 6.96], [-1.75, 7.25, 6.97], [-5.72, 11.9, 7.11], [2.04, 3.06, 7.05], [-0.43, 5.51, 6.92], [-4.91, 9.81, 7.13], [-0.76, 8.54, 8.34], [4.39, 6.59, 8.34], [2.03, 6.39, 8.47], [-0.49, 2.27, 8.63], [-1.5, 4.28, 8.59], [-7.66, 8.61, 8.66], [-5.61, 14.95, 8.75], [-8.19, 10.8, 8.98], [-10.52, 10.64, 8.95], [-5.42, 8.72, 8.99], [-1.33, 7.39, 10.36], [-5.62, 11.87, 10.41], [-8.14, 14.23, 10.39], [-0.47, 5.25, 10.49], [1.72, 5.67, 10.59], [-4.4, 9.99, 10.57], [2.05, 3.47, 10.66], [0.83, 7.83, 10.73], [-11.36, 9.42, 10.75], [-7.81, 12.02, 10.81], [3.9, 8.62, 12.12], [-4.77, 13.08, 12.2], [-2.32, 6.71, 12.21], [-8.43, 10.47, 12.35], [4.58, 6.47, 12.44], [1.53, 2.16, 12.44], [-0.73, 2.48, 12.53], [2.32, 6.24, 12.67], [1.72, 8.49, 12.68], [-6.95, 12.95, 12.76], [-4.38, 9.57, 14.07], [2.2, 3.51, 14.14], [-0.85, 5.11, 14.16], [-11.21, 9.49, 14.23], [-1.72, 7.27, 14.31], [-7.82, 11.59, 14.31], [0.47, 7.7, 14.39], [5.11, 7.37, 14.46], [-6.58, 9.72, 14.48], [1.33, 5.53, 14.55], [-6.83, 12.86, 15.86], [1.33, 2.3, 15.94], [-4.05, 10.74, 15.95], [2.58, 6.61, 16.09], [-7.63, 8.63, 16.18], [-1.53, 4.32, 16.18], [-8.68, 10.65, 16.27], [-2.05, 6.52, 16.41], [-7.43, 14.96, 16.42], [0.73, 4.4, 16.5], [-7.43, 11.73, 17.81], [0.47, 7.54, 17.88], [-11.21, 9.89, 17.89], [-6.58, 9.56, 17.97], [-4.38, 9.99, 18.05], [1.72, 5.67, 18.05], [5.11, 7.77, 18.12], [-5.25, 12.15, 18.2], [-8.3, 13.75, 18.21], [-1.72, 7.69, 18.29], [0.82, 4.31, 19.58], [-7.83, 8.77, 19.66], [-8.44, 11.0, 19.65], [-5.35, 14.79, 19.82], [1.52, 2.16, 19.9], [-7.61, 15.11, 19.93], [2.34, 6.81, 19.99], [-3.77, 10.56, 20.14], [-1.33, 4.15, 20.16], [-10.02, 8.62, 20.2], [1.75, 5.28, 21.54], [5.32, 7.74, 21.72], [-6.96, 9.43, 21.6], [-8.13, 13.83, 21.7], [-7.82, 11.62, 21.76], [-1.74, 7.24, 21.85], [-5.59, 12.03, 21.83], [2.09, 3.08, 21.88], [-0.46, 5.38, 21.95], [-4.82, 9.85, 21.97], [-0.72, 8.66, 23.17], [4.33, 6.64, 23.45], [2.09, 6.46, 23.32], [-0.33, 2.43, 23.5], [-1.49, 4.33, 23.55], [-7.66, 8.7, 23.62], [-5.8, 14.6, 24.21], [-8.16, 10.87, 23.75], [-10.37, 10.67, 23.75], [-5.44, 8.86, 24.01], [-1.32, 13.75, 6.76], [-3.74, 7.99, 6.72], [2.09, 9.45, 6.71], [-5.23, 5.13, 6.8], [1.32, 11.55, 6.96], [-4.8, 15.88, 6.97], [-2.67, 3.27, 7.11], [-1.01, 11.7, 7.05], [-3.49, 14.14, 6.92], [4.25, 9.81, 7.13], [-9.91, 8.54, 8.34], [-4.77, 6.59, 8.34], [-7.12, 6.39, 8.47], [-3.54, 10.9, 8.63], [-4.55, 12.91, 8.59], [1.5, 8.61, 8.66], [-2.56, 6.32, 8.75], [0.96, 10.8, 8.98], [-1.37, 10.64, 8.95], [3.73, 8.72, 8.99], [-4.38, 16.02, 10.36], [-2.57, 3.24, 10.41], [-5.09, 5.6, 10.39], [-3.53, 13.88, 10.49], [-7.43, 5.67, 10.59], [-1.35, 1.36, 10.57], [-1.0, 12.1, 10.66], [-8.32, 7.83, 10.73], [-2.2, 9.42, 10.75], [-4.76, 3.39, 10.81], [-5.25, 8.62, 12.12], [-1.72, 4.45, 12.2], [-5.38, 15.34, 12.21], [0.73, 10.47, 12.35], [-4.58, 6.47, 12.44], [-1.53, 10.79, 12.44], [-3.78, 11.11, 12.53], [-6.83, 6.24, 12.67], [-7.43, 8.49, 12.68], [-3.9, 4.32, 12.76], [-1.33, 0.94, 14.07], [-0.85, 12.14, 14.14], [-3.9, 13.74, 14.16], [-2.05, 9.49, 14.23], [-4.77, 15.9, 14.31], [1.33, 11.59, 14.31], [-8.68, 7.7, 14.39], [-4.05, 7.37, 14.46], [2.58, 9.72, 14.48], [-1.72, 14.16, 14.55], [-3.78, 4.23, 15.86], [-1.72, 10.93, 15.94], [-1.0, 2.11, 15.95], [-6.58, 6.61, 16.09], [1.53, 8.63, 16.18], [-4.58, 12.95, 16.18], [0.47, 10.65, 16.27], [-5.11, 15.15, 16.41], [-4.38, 6.33, 16.42], [-2.32, 13.03, 16.5], [-4.38, 3.1, 17.81], [-8.68, 7.54, 17.88], [-2.05, 9.89, 17.89], [2.58, 9.56, 17.97], [-1.33, 1.36, 18.05], [-7.43, 5.67, 18.05], [-4.05, 7.77, 18.12], [-2.2, 3.52, 18.2], [-5.25, 5.12, 18.21], [-10.88, 7.69, 18.29], [-2.19, 12.94, 19.63], [1.33, 8.78, 19.69], [0.75, 11.07, 19.75], [-2.33, 6.15, 19.84], [-1.51, 10.77, 19.93], [-4.58, 6.44, 19.91], [-6.83, 6.78, 19.99], [-0.73, 1.9, 20.14], [-4.35, 12.82, 20.11], [-0.86, 8.64, 20.2], [-7.39, 5.3, 21.6], [-3.98, 7.83, 21.64], [2.15, 9.49, 21.66], [-5.12, 5.16, 21.7], [1.32, 11.59, 21.89], [-4.73, 15.96, 21.78], [-2.56, 3.36, 21.95], [-0.99, 11.65, 22.04], [-3.56, 14.04, 22.0], [-1.64, 1.22, 22.16], [-9.89, 8.71, 23.11], [-4.79, 6.73, 23.36], [-7.03, 6.6, 23.27], [-3.56, 10.86, 23.52], [-4.56, 12.92, 23.5], [1.56, 8.54, 23.56], [-2.73, 6.08, 23.47], [0.86, 10.76, 24.19], [-1.34, 10.54, 23.85], [3.74, 8.65, 23.77], [1.61, 6.17, 42.98], [-3.28, 4.01, 43.7], [-1.93, 4.01, 41.45], [-0.4, 6.17, 41.34], [-4.95, 6.17, 39.2], [-3.42, 4.02, 39.24], [-1.91, 4.02, 37.08], [-0.39, 6.18, 37.08], [1.14, 6.18, 34.93], [-3.44, 4.02, 34.93], [-1.91, 4.02, 32.78], [-0.39, 6.18, 32.78], [1.21, 6.13, 30.72], [-3.51, 4.01, 30.7], [-1.95, 3.98, 28.62], [-0.55, 6.19, 28.77], [1.33, 6.13, 27.1], [-3.18, 4.04, 26.32], [-4.5, 10.48, 42.98], [-9.38, 8.32, 43.7], [-8.03, 8.32, 41.45], [-6.5, 10.48, 41.34], [1.15, 1.86, 39.2], [-9.53, 8.33, 39.24], [-8.01, 8.34, 37.08], [-6.49, 10.49, 37.08], [-4.96, 10.5, 34.93], [-9.54, 8.34, 34.93], [-8.01, 8.34, 32.78], [-6.49, 10.49, 32.78], [-5.09, 10.54, 30.5], [-9.54, 8.3, 30.64], [-7.99, 8.47, 28.51], [-6.36, 10.46, 28.2], [-4.34, 9.97, 25.17], [-9.52, 8.32, 26.33], [-10.6, 10.48, 42.98], [2.82, 8.32, 43.7], [4.17, 8.32, 41.45], [-0.4, 1.85, 41.34], [1.15, 10.49, 39.2], [2.68, 8.33, 39.24], [4.19, 8.34, 37.08], [-0.39, 1.86, 37.08], [1.14, 1.87, 34.93], [2.66, 8.34, 34.93], [4.19, 8.34, 32.78], [-0.39, 1.86, 32.78], [1.2, 1.85, 30.71], [2.65, 8.33, 30.68], [4.22, 8.23, 28.58], [-0.44, 1.83, 28.63], [-10.65, 10.52, 27.07], [2.55, 8.29, 26.58], [-4.5, 6.17, 42.98], [-3.28, 12.64, 43.7], [-1.93, 12.64, 41.45], [-6.5, 6.17, 41.34], [-4.95, 14.8, 39.2], [-3.42, 12.65, 39.24], [-1.91, 12.65, 37.08], [-6.49, 6.18, 37.08], [-4.96, 6.18, 34.93], [-3.44, 12.65, 34.93], [-1.91, 12.65, 32.78], [-6.49, 6.18, 32.78], [-4.97, 6.22, 30.63], [-3.45, 12.65, 30.63], [-1.94, 12.65, 28.48], [-6.5, 6.23, 28.46], [-4.4, 6.22, 26.97], [-3.37, 12.58, 26.28], [-4.5, 14.8, 42.98], [-9.38, 12.64, 43.7], [-8.03, 12.64, 41.45], [-6.5, 14.8, 41.34], [1.15, 6.17, 39.2], [2.68, 4.02, 39.24], [-8.01, 12.65, 37.08], [-6.49, 14.81, 37.08], [-4.96, 14.81, 34.93], [2.66, 4.02, 34.93], [-8.01, 12.65, 32.78], [-6.49, 14.81, 32.78], [-4.99, 14.79, 30.56], [2.73, 3.99, 30.58], [-7.92, 12.54, 28.39], [-6.46, 14.76, 28.32], [-5.03, 14.82, 26.01], [2.62, 4.1, 26.23], [1.61, 10.48, 42.98], [-3.28, 8.32, 43.7], [-1.93, 8.32, 41.45], [-0.4, 10.48, 41.34], [-4.95, 10.49, 39.2], [-3.42, 8.33, 39.24], [-1.91, 8.34, 37.08], [-0.39, 10.49, 37.08], [1.14, 10.5, 34.93], [-3.44, 8.34, 34.93], [-1.91, 8.34, 32.78], [-0.39, 10.49, 32.78], [1.09, 10.48, 30.58], [-3.48, 8.41, 30.66], [-1.9, 8.51, 28.59], [-0.32, 10.59, 28.33], [1.32, 10.64, 26.1], [-2.85, 8.13, 26.2]], "largest_force_eV_per_A": 0.03}, "notes_on_the_results": {"warnings": ["The joined cell has rearranged, moving an atom of Zn in ZnTe by 1.4 Å, and another search could end elsewhere."]}, "run_times": ["structure search with the learned potential PET-MAD and D3 (308 atoms): 1,337 s on 16 vCPUs (AMD EPYC).", "r²SCAN+rVV10 potentials and edges of a bulk crystal in our DFT code, 2 runs (2 to 40 atoms): 4 to 9 s each on 16 vCPUs (AMD EPYC).", "HSE06 band edges of a bulk crystal in our DFT code (40 atoms): 116 s on 60 vCPUs (AMD EPYC).", "HSE06 band edges of a bulk crystal in our DFT code (2 atoms): 26 s on 16 vCPUs (Intel Xeon).", "r²SCAN+rVV10 relaxation of a slab in our DFT code, 5 runs (108 to 308 atoms): 110 to 2,803 s each on 16 vCPUs (AMD EPYC, Intel Xeon).", "r²SCAN+rVV10 single point of a slab in our DFT code (308 atoms): 705 s on 60 vCPUs (Intel Xeon).", "r²SCAN+rVV10 single point of a slab in our DFT code, 4 runs (108 to 308 atoms): 94 to 1,173 s each on 16 vCPUs (AMD EPYC).", "r²SCAN+rVV10 single point of a slab in our DFT code, with no result as it stopped with an error, 2 runs: 789 to 794 s each on 16 vCPUs (Intel Xeon)."]}